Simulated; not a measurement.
{"property": "segregation of a dopant, solute or vacancy to a planar fault", "host": "BP", "host_structure": "zinc-blende", "fault": "coherent twin boundary on (1 1 1)", "guest": "As on a site of B, neutral", "series": ["Guests on sites of B at the coherent twin boundary on (1 1 1) in zinc-blende BP"], "definition": "A segregation energy is that of the cell with the guest at a site, less that with it at the reference, 8.8 Å from the fault's middle. A negative one means that the fault binds the guest. The twin is a rotated one, which keeps the crystal's polarity. The record is for this charge alone, which needn't be the stable one.", "method": "r²SCAN in VASP 6.6.1, with plane waves and PAW, in a fixed periodic cell of 336 sites, in which the faults lie 18 Å apart and the guest 11.1 Å from its images. The learned potential PET-MAD, which knows no charge, relaxed 24 starts, with the guest or its neighbours pushed off each site. r²SCAN relaxed every atom, from each ideal site, and from six pushes of the guest or a neighbour, shaken and without symmetry. It took the PAW files P, B and As, and our own optimiser moved the atoms. Any Bader charges are critic2's, on VASP's grid, and any moments are within the PAW spheres. The plane waves had a cutoff of 400 eV, with Gaussian smearing of 0.01 eV, and energies are taken to zero width. The k-mesh was 2×2×1, shifted off Γ. Each final structure was run with and without spin, unless it had closed shells and a gap of over 0.4 eV, and the lower state kept. HSE06 and PBEsol repeated the main sites as single points on r²SCAN's structures, at 400 and 400 eV. The structures were scaled by 0.998 for PBEsol, which brings the pure host to that functional's own volume. HSE06 began from r²SCAN's spin, at the one k-point (¼, ¼, ¼) and with a coarser grid for the orbitals, and its energies add r²SCAN's change from those to its own mesh and grid. There is no spin–orbit coupling, and no vibration or temperature. Neighbours are listed out to 2.39 Å, or to 1.22 times the nearest one's distance if that is more. The clean fault's and the perfect crystal's values are from smaller cells, with their own meshes and cutoffs.", "known_errors": "No segregation energy has been checked against a measurement. Wider or longer cells moved ten guests' energies by 0.003 eV (3%) on average, and at most by 0.019. A search with about three times the starts, and harder shakes, changed one of 32 cases drawn at random by over 0.01 eV: an interstitial H, by 0.08. None of those guests had a lone pair. Any checks and tests that are quoted were made in another program, our DFT code, on like cells. On 33 cases in semiconductors, the two programs' segregation energies differed on average by 0.005 eV (2%) in r²SCAN and 0.004 (2%) in HSE06, and at most by 0.04 of 1.5 eV.", "segregation_energy_on_the_site_nearest_the_fault's_middle_eV": {"r2SCAN": 0.181, "HSE06": 0.198, "PBEsol": 0.17}, "agreement": "The methods agree on the sign. They span 0.028, or 15% of their mean size.", "lowest_site_near_the_fault": {"height_ang": 1.65, "segregation_energy_eV": {"r2SCAN": -0.038, "HSE06": -0.051, "PBEsol": -0.026}}, "sites": [{"height_ang": -0.99, "segregation_energy_eV": {"r2SCAN": 0.181, "HSE06": 0.198, "PBEsol": 0.17}, "r2SCAN": {"without_the_guest": {"stacking": "hexagonal", "neighbours_ang": "3 P at 1.963, 1 P at 1.986"}, "neighbours_ang": "1 P at 2.275, 1 P at 2.281, 2 P at 2.287", "move_off_the_site_ang": 0.05, "bader_charge_e": 0.1, "gap_on_a_mesh_that_misses_the_band_edges_eV": 0.26}}, {"height_ang": 1.65, "segregation_energy_eV": {"r2SCAN": -0.038, "HSE06": -0.051, "PBEsol": -0.026}, "r2SCAN": {"without_the_guest": {"stacking": "cubic", "neighbours_ang": "4 P at 1.963"}, "neighbours_ang": "1 P at 2.286, 1 P at 2.295, 2 P at 2.302", "move_off_the_site_ang": 0.04, "bader_charge_e": 0.2, "gap_on_a_mesh_that_misses_the_band_edges_eV": 0.42}}, {"height_ang": -3.61, "segregation_energy_eV": {"r2SCAN": 0.136}, "r2SCAN": {"without_the_guest": {"stacking": "cubic", "neighbours_ang": "4 P at 1.962"}, "neighbours_ang": "1 P at 2.261, 1 P at 2.281, 2 P at 2.289", "move_off_the_site_ang": 0.05, "bader_charge_e": 0.1, "gap_on_a_mesh_that_misses_the_band_edges_eV": 0.29}}, {"height_ang": 4.26, "segregation_energy_eV": {"r2SCAN": 0.079}, "r2SCAN": {"without_the_guest": {"stacking": "cubic", "neighbours_ang": "4 P at 1.962"}, "neighbours_ang": "1 P at 2.282, 3 P at 2.287", "move_off_the_site_ang": 0.01, "bader_charge_e": 0.1, "gap_on_a_mesh_that_misses_the_band_edges_eV": 0.34}}, {"height_ang": 6.88, "segregation_energy_eV": {"r2SCAN": 0.013}, "r2SCAN": {"without_the_guest": {"stacking": "cubic", "neighbours_ang": "4 P at 1.962"}, "neighbours_ang": "3 P at 2.284, 1 P at 2.288", "move_off_the_site_ang": 0.01, "bader_charge_e": 0.1, "gap_on_a_mesh_that_misses_the_band_edges_eV": 0.39}}, {"height_ang": -8.84, "role": "the reference", "stands_at_eV": 0.0, "r2SCAN": {"without_the_guest": {"stacking": "cubic", "neighbours_ang": "4 P at 1.962"}, "neighbours_ang": "3 P at 2.284, 1 P at 2.287", "move_off_the_site_ang": 0.01, "bader_charge_e": 0.1, "gap_on_a_mesh_that_misses_the_band_edges_eV": 0.39}}], "change_in_the_fault's_energy_for_each_percent_of_those_sites_mJ_per_m2": {"about": "It's an estimate for dilute guests spread at random, with no segregation. One part sums the energies on the 4 atomic planes of B nearest the fault, and is uncertain by about 0.9, from the reference alone. The other is from the fault's own stress, as each per cent changes the lattice by +0.195%, taken as alike along all axes.", "r2SCAN": 9.2, "its_parts": {"from_the_sites": 6.4, "from_the_lattice": 2.7}}, "relaxation_volume_at_the_reference_from_the_cell's_pressure_r2SCAN_ang3": 13.6, "clean_fault_r2SCAN": {"energy_mJ_per_m2": 18.8, "expansion_along_the_normal_ang": 0.023, "volume_for_each_site_ang3": 11.65}, "perfect_crystal_r2SCAN": {"space_group": "F-43m (216)", "unstrained_cell_to_which_the_indices_refer": {"a_ang": 4.532, "b_ang": 4.532, "c_ang": 4.532, "alpha": 90.0, "beta": 90.0, "gamma": 90.0}, "bulk_modulus_at_fixed_shape_and_sites_GPa": 170, "unstrained_gap_on_its_own_denser_mesh_eV": 1.44}, "structures_r2SCAN": {"about": "The atoms are those nearest the guest, in Å from it, with z along the fault's normal.", "cell_ang": [[9.614, -5.551, 0.0], [0.0, 11.101, 0.0], [0.0, 0.0, 36.678]], "at_a_height_of_-0.99_ang": ["As 0.000 0.000 0.000", "P 1.876 1.083 -0.695", "P 0.024 0.013 2.281", "P 0.030 -2.173 -0.710", "P -1.867 1.113 -0.710", "B 0.023 -1.875 -2.623", "B -1.613 0.957 -2.623", "B 1.649 0.952 -2.617", "B -1.612 -2.820 0.049", "B -3.248 0.013 0.049", "B 1.662 -2.826 0.050", "B -1.616 2.852 0.050", "B 1.653 2.841 0.051", "B 3.287 0.010 0.050", "B -1.613 0.958 2.719", "B 0.023 -1.877 2.719", "B 1.658 0.957 2.722"], "at_the_reference": ["As 0.000 0.000 0.000", "P 1.863 1.075 -0.759", "P 0.010 -2.155 -0.762", "P -1.861 1.086 -0.762", "P 0.004 0.002 2.287", "B -1.628 -2.819 0.007", "B -3.255 -0.001 0.007", "B -1.622 2.832 0.008", "B 1.642 -2.821 0.008", "B -1.620 0.944 -2.673", "B 1.630 2.828 0.007", "B 3.265 -0.002 0.008", "B 0.008 -1.876 -2.672", "B -1.633 -0.943 2.669", "B 1.633 0.943 -2.672", "B 1.640 -0.943 2.669", "B 0.004 1.892 2.669"]}, "run_times": ["r²SCAN relaxation of the perfect crystal, in VASP (2 atoms): 55 s on 16 vCPUs (Intel Xeon).", "r²SCAN relaxation of a fault, with single points of it and of the perfect crystal, in VASP (28 atoms): 239 s on 32 vCPUs (AMD EPYC).", "a search of a guest's sites and forms on the learned potential PET-MAD (336 atoms): 216 s on 16 vCPUs (Intel Xeon).", "r²SCAN runs of the wide cell without a guest, in VASP, 2 runs (336 atoms): 785 to 25,003 s each on 32 vCPUs (AMD EPYC).", "r²SCAN relaxation and single point of a guest at one site, in VASP, 42 runs (336 atoms): 5,046 to 23,094 s each on 32 vCPUs (AMD EPYC, Intel Xeon).", "HSE06 single points on r²SCAN's structures, in VASP, 3 runs (336 atoms): 2,576 to 5,939 s each on 32 vCPUs (AMD EPYC, Intel Xeon).", "PBEsol search for the perfect crystal's volume, in VASP (2 atoms): 14 s on 16 vCPUs (AMD EPYC).", "PBEsol single points on r²SCAN's structures, in VASP, 3 runs (336 atoms): 1,949 to 2,031 s each on 32 vCPUs (AMD EPYC, Intel Xeon)."]}